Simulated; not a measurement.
{"formula": "CsRb2TiF7", "space_group": "P4/mbm", "property": "orbital make-up of the electronic states", "method": {"name": "r²SCAN, with Löwdin's projections of the states", "program": "our DFT code", "known_error": "In our tests on 61 crystals, our DFT code and VASP agreed within 0.05 eV on a centre and 1 point on a share nine times in ten, but another choice of orbitals often changes a share by 10 to 60% of itself, and typically moves a centre by 0.1 eV, or by 0.3 for an early metal's d and 0.7 for a metal's p."}, "notes": ["Our DFT code projects the states on free atoms' orbitals, made orthogonal by Löwdin's method, and our own script averages over energy, so counts and shares are approximate.", "A shell's centre is the mean energy of the middle 80% of its filled states, over all its element's atoms, and its marks are the means around their 10% and 90% points. Its count includes its share of the bonds, so a formally empty shell has one too.", "What a shell has below the lowest energy that is counted, as in the 2s bands of N, O and F, is left out, so its count can be short.", "Energies are from the valence-band top, and states are counted down to −12 eV, or −17 for Cs 5p and Rb 4p. A shell may have gaps between its marks, so its centre is a mean and needn't be a level. Weight in a distant band can pull a mark far out, and the centre too.", "The shares of the highest filled and the lowest empty state are means over any states that are degenerate with them. Those within 0.3 eV can differ, since a flatter band nearby can outweigh that state.", "The rest of the states lies in shells that aren't named, such as most elements' outer s, or in no orbital, as between the atoms. Most metals' empty p shells aren't projected on, so their neighbours' counts and shares take in part of that weight.", "The empty d shell of Cs isn't projected on, so the other atoms' shares take in part of that weight.", "These states are calculated without spin–orbit coupling, which would split Cs 5p and Rb 4p.", "The remaining notes are on the crystal's structure and ground state.", "The gap of a halide in r²SCAN is typically 25 to 35% too narrow, by our tests."], "structure": {"cell": {"a": 8.208, "c": 5.976}, "sites": [["Cs", "2a", 0, 0, 0], ["Rb", "4h", 0.1911, 0.6911, 0.5], ["Ti", "2d", 0, 0.5, 0], ["F", "2b", 0, 0, 0.5], ["F", "4g", 0.1608, 0.6608, 0], ["F", "8k", 0.388, 0.888, 0.2259]], "relaxed_in": "r²SCAN", "starting_structure": "a guess, made by putting other elements into another crystal's structure, and relaxing or resizing it with learned potentials"}, "values": {"filled_shells": {"Cs 5p": {"electrons_per_atom": 5.9, "centre_eV": -5.72, "lower_mark_eV": -6.0, "upper_mark_eV": -4.5}, "Rb 4p": {"electrons_per_atom": 6.0, "centre_eV": -8.2, "lower_mark_eV": -8.3, "upper_mark_eV": -7.8}, "Ti 3d": {"electrons_per_atom": 1.8, "centre_eV": -4.42, "lower_mark_eV": -5.0, "upper_mark_eV": -4.0}, "F 2p": {"electrons_per_atom": 5.6, "centre_eV": -2.98, "lower_mark_eV": -4.5, "upper_mark_eV": -0.7}}, "shares_within_0.3_eV_of_the_valence_band_top_percent": {"F 2p": 95, "the rest": 5}, "shares_within_0.3_eV_of_the_conduction_band_bottom_percent": {"Ti 3d": 81, "F 2p": 16, "the rest": 3}, "shares_of_the_highest_filled_state_percent": {"F 2p": 94, "the rest": 6}, "shares_of_the_lowest_empty_state_percent": {"Ti 3d": 81, "F 2p": 15, "the rest": 4}}, "ground_state": {"method": "r²SCAN", "program": "our DFT code", "energy_above_hull_meV_per_atom": 0, "magnetic_order": "none"}, "notes_on_the_results": {"notes": ["The highest energy at which Cs 5p holds most of the states is −5.40 eV, and the next band begins 0.50 eV above that. The highest energy at which Rb 4p holds most of the states is −7.95 eV, and the next band begins 1.85 eV above that."]}, "run_times": {"this_property": ["Our DFT code, r²SCAN single point with density of states (22 atoms, 45 k-points, 490-point k-mesh for the density of states): 32 s on 16 vCPUs (Intel Xeon)."]}}